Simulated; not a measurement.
{"material": "Fm-3m NiO(100) on Fm-3m Ba₂MgWO₆(100)", "family": "junctions of semiconductors and insulators", "design": {"substrate": "Ba2MgWO6", "film": "NiO", "fit": 1}, "method": "One abrupt interface between two stoichiometric slabs in vacuum, at 0 K, with the film strained to the substrate. Indices are on the axes of each space group's standard setting. Each crystal was relaxed beforehand in r²SCAN+rVV10 in VASP. The learned potential PET-MAD ranked its faces and endings, and with D3 chose the arrangement, and but for magnetic metals and some other magnets set the film's thinning and inner displacements and each slab's far face, which DFT holds as they are. r²SCAN+rVV10 in our DFT code (PAW, 480 eV, dipole correction) relaxed up to 6 Å on each side of the interface, and the same atoms of each slab alone, for up to three pairs of endings. The values are those of the pair with the highest work of separation less the cost of its two cuts, which is the potential's less what the bare slabs gain in DFT. Band edges are those of the unstrained bulk crystals in HSE06, plus any spin–orbit shift from r²SCAN in VASP, lined up by the atoms' potentials in each slab's middle, and followed to the interface along any field there.", "check_against_measurements": {"summary": "The valence offsets were compared with published measurements on 103 pairs, whatever face was measured, and the conduction offsets on 40, many of them derived from measured gaps. They were 0.91 and 0.93 eV off (root mean square). Half of the valence offsets were within 0.38 eV, but 19 missed by over 1 eV, and the worst by 3.9 eV. Sorted afterwards, those with a face that is said to be made neutral by a partly filled plane, or with a warning of a field, did no better than predicting no change, and those with a gap of over 6 eV were about 1.2 eV off. The work and the dipole are unchecked. About a fifth of the library was added after this comparison: most of its magnets, ordered alloys and semimetals, every crystal of over 24 atoms, and those with Pr, Nd or a noble gas.", "properties": {"valence offset": {"bar": "missed, with a mean error in a change of 0.92 eV, against a bar of 0.35 and 1.76 for predicting no change", "least_change_taken_as_resolved": "0.95 eV"}, "conduction offset": {"bar": "missed, with a mean error in a change of 0.70 eV, against a bar of 0.35 and 1.42 for predicting no change", "least_change_taken_as_resolved": "0.95 eV"}}}, "known_limit": "Our DFT code often warns that a k-mesh, which is shifted off Γ, lacks the crystal's symmetry. For 107 bulk crystals with that warning, the HSE06 gaps were within 0.1 eV of VASP's. Its effect on the slabs is untested.", "warnings": ["HSE06 can miss a magnet's gap by over 1 eV. It makes those of iron(III)'s and chromium(III)'s oxides too wide, and those of manganese(II)'s compounds too narrow.", "Nothing tests how far the two crystals would react in time, or whether this interface could be grown. Other faces, endings or oxygen contents can give very different values."], "substrate": {"formula": "Ba2MgWO6", "space_group": "Fm-3m", "lattice_lengths_A": [8.076, 8.076, 8.076], "face": "(100)", "cells_in_the_ending": 1, "outer_planes_before_relaxing": "MgWO₄, Ba₂O₂ at 2.0 Å", "on_the_relaxed_bare_face": "each element's outermost atom lies at a depth of 0.0 Å for O, 0.0 Å for Mg, 0.2 Å for W and 2.0 Å for Ba", "hse06_gap_eV": 4.29, "r2scan_rvv10_gap_without_spin_orbit_coupling_eV": 3.31, "spin_orbit_coupling_included": true, "bare_ionisation_energy_eV": 7.36, "bare_electron_affinity_eV": 3.08}, "film": {"formula": "NiO", "space_group": "Fm-3m", "lattice_lengths_A": [4.149, 4.149, 4.149], "face": "(100)", "cells_in_the_ending": 1, "outer_planes_before_relaxing": "Ni₂O₂, Ni₂O₂ at 2.1 Å", "on_the_relaxed_bare_face": "each element's outermost atom lies at a depth of 0.0 Å for O and 0.0 Å for Ni", "space_group_note": "The group is that without the spins. The cell was relaxed in a magnetic order of lower symmetry.", "note": "The lattice lengths are the unstrained crystal's, and the bare levels the strained film's.", "hse06_gap_eV": 4.63, "r2scan_rvv10_gap_without_spin_orbit_coupling_eV": 2.4, "spin_orbit_coupling_included": false, "bare_ionisation_energy_eV": 6.02, "bare_electron_affinity_eV": 1.39}, "fit": "2 cells of NiO(100) on 1 of Ba₂MgWO₆(100), with [011] along [011], in 32.6 Å² and 122 atoms; the film is strained by −2.6% and −2.8% in the plane and +1.6% along its normal", "values": {"valence_offset_eV": 1.47, "conduction_offset_eV": 1.81, "work_of_separation_J_per_m2": 2.19, "shortest_distance_across_A": 2.08, "interface_dipole_eV": 0.12, "alignment": "staggered (type II), with the lower conduction edge in Ba₂MgWO₆ and the higher valence edge in NiO"}, "standard_errors": {}, "definitions": {"valence_offset_eV": "The film's valence edge less the substrate's.", "conduction_offset_eV": "The film's conduction edge less the substrate's.", "work_of_separation_J_per_m2": "The energy to part the interface into two relaxed slabs, with the film still strained.", "shortest_distance_across_A": "The shortest distance between an atom of the substrate and one of the film.", "interface_dipole_eV": "How far joining raises the film's levels against the substrate's, from where a common vacuum level puts them."}, "search": ["the learned potential PET-MAD, with D3's dispersion, relaxed 30 placings of 3 pairs of endings, and has a work of separation of 2.29 J/m² for this one", "Ba₂MgWO₆ ends, before relaxing and in one cell of its face, in MgWO₄, Ba₂O₂ at 2.0 Å", "NiO ends, before relaxing and in one cell of its face, in Ni₂O₂, Ni₂O₂ at 2.1 Å", "the potential has no spin, and was given Mg in place of Ni"], "other_endings": ["in the same DFT with Ba₂MgWO₆ ending in Ba₂O₂, MgWO₄ at 2.1 Å, which ranks 1.08 J/m² behind: valence offset +0.93 eV, conduction offset +1.27 eV, dipole +1.86 eV and work of separation 1.11 J/m², with a bare ionisation energy of 5.09 eV for Ba₂MgWO₆ and Ni–O nearest across (its joined cell's furthest atom, of Ni, moved 0.49 Å)"], "bonding": "shortest distance across 2.08 Å (O–W, the film's atom first); contacts within 1.17 times their covalent radii and 0.7 Å of both atoms' shortest: O–W 3.1 per nm² at 2.08 Å, O–Mg 3.1 per nm² at 2.09 Å, Ni–O 12.3 per nm² at 2.13 Å", "magnetism": ["bulk NiO is antiferromagnetic, with 1.6 µB on Ni, which came lowest from 3 collinear starts in VASP's r²SCAN before it was relaxed, by 170 meV for each magnetic atom; longer and non-collinear orders weren't tried, and the real crystal's may differ", "in our DFT code's spheres, which differ from VASP's, its magnetic atoms nearest the interface have 1.6 µB on Ni, against 1.5 µB on Ni at the bare face; inside the slab they have 1.5 to 1.6 µB on Ni", "NiO's cells are counted as magnetic ones, and its slab's moments needn't cancel", "with spins started as in the bulk, the joined cell has 0.0 µB, and its parts 0.0"], "moments_of_the_structures_atoms_bohr_magnetons": [-0.0, 0.0, 0.0, 0.0, -0.0, -0.0, 0.0, -0.0, -0.0, 0.0, -0.0, 0.0, 0.0, -0.0, 0.0, 0.0, -0.0, -0.0, 0.0, -0.0, -0.0, 0.0, -0.0, -0.0, -0.0, 0.0, -0.0, -0.0, -0.0, -0.0, -0.0, -0.0, 0.0, -0.0, -0.0, -0.0, -0.0, 0.0, 0.0, -0.0, 0.0, 0.0, -0.0, -0.0, 0.0, -0.0, -0.03, 0.03, 0.03, -0.03, 1.54, 0.06, -1.54, -0.06, 1.55, -0.03, -1.55, 0.03, 1.54, -0.0, -1.54, 0.0, 1.55, -0.0, -1.55, 0.0, 1.55, 0.0, -1.55, 0.0, 1.54, 0.0, -1.55, -0.0, 1.54, -0.01, -1.55, -0.02, 1.55, 0.01, -1.55, -0.01, 1.55, -0.02, -1.55, 0.07, 1.54, 0.06, -1.54, -0.06, 1.55, -0.03, -1.55, 0.03, 1.54, -0.0, -1.54, 0.0, 1.55, -0.0, -1.55, 0.0, 1.55, -0.0, -1.55, -0.0, 1.55, 0.0, -1.55, -0.0, 1.54, 0.01, -1.55, 0.01, 1.56, 0.01, -1.55, -0.01, 1.55, -0.07, -1.55, 0.04], "structure": {"cell_A": [[5.71, 0.0, 0.0], [0.0, 5.71, 0.0], [0.0, 0.0, 51.2]], "symbols": "O Ba Ba O Mg W O O O O O Ba Ba O Mg W O O O O O Ba Ba O Mg W O O O O O Ba Ba O Mg W O O O O O Ba Ba O Mg W O O O O Ni O Ni O Ni O Ni O Ni O Ni O Ni O Ni O Ni O Ni O Ni O Ni O Ni O Ni O Ni O Ni O Ni O Ni O Ni O Ni O Ni O Ni O Ni O Ni O Ni O Ni O Ni O Ni O Ni O Ni O Ni O Ni O Ni O Ni O Ni O Ni O", "substrate_atoms": 50, "positions_from_the_learned_potential_A": [[5.7, 5.71, 6.83], [0.0, 2.85, 7.02], [2.87, 0.0, 7.02], [2.86, 2.85, 7.05], [5.71, 0.0, 8.88], [2.86, 2.86, 8.98], [4.21, 1.49, 8.97], [1.5, 4.21, 8.97], [4.22, 4.21, 8.97], [1.5, 1.49, 8.97], [2.86, 2.86, 10.91], [2.86, 0.0, 11.0], [0.0, 2.86, 11.01], [0.0, 5.71, 11.1], [2.86, 2.86, 13.02], [0.0, -0.0, 13.02], [1.36, 4.35, 13.02], [4.35, 1.36, 13.02], [1.36, 1.36, 13.02], [4.35, 4.35, 13.02], [0.0, -0.0, 14.95], [-0.0, 2.86, 15.04], [2.86, -0.0, 15.04], [2.86, 2.86, 15.13], [0.0, 0.0, 17.06], [2.86, 2.86, 17.06], [4.22, 1.49, 17.06], [1.49, 4.22, 17.06], [4.22, 4.22, 17.06], [1.49, 1.49, 17.06], [2.86, 2.86, 18.99], [2.86, -0.0, 19.08], [0.0, 2.86, 19.08], [0.0, 0.0, 19.16], [2.85, 2.86, 21.04], [5.71, 0.0, 21.08], [1.36, 4.35, 21.12], [4.35, 1.36, 21.11], [1.36, 1.36, 21.11], [4.35, 4.35, 21.11], [5.71, 0.0, 23.03], [5.71, 2.86, 23.12], [2.86, 0.0, 23.12], [2.85, 2.86, 23.16], [5.71, 0.0, 25.08], [2.85, 2.86, 25.02], [4.2, 1.51, 25.14], [1.51, 4.21, 25.14], [4.2, 4.2, 25.14], [1.51, 1.51, 25.14], [4.28, 4.3, 44.36], [2.86, 2.87, 44.37], [4.28, 1.44, 44.36], [2.86, 0.01, 44.37], [2.86, 2.87, 42.22], [4.28, 1.44, 42.2], [2.86, 0.01, 42.22], [4.28, 4.3, 42.2], [4.28, 1.44, 40.09], [2.86, 0.01, 40.07], [4.28, 4.3, 40.09], [2.86, 2.87, 40.07], [2.86, 0.01, 37.95], [4.29, 4.3, 37.95], [2.86, 2.87, 37.95], [4.29, 1.44, 37.95], [4.29, 4.29, 35.84], [2.86, 2.86, 35.84], [4.29, 1.44, 35.84], [2.86, 0.01, 35.84], [2.86, 2.86, 33.73], [4.29, 1.43, 33.73], [2.86, 0.0, 33.73], [4.29, 4.29, 33.73], [4.29, 1.43, 31.58], [2.86, 0.0, 31.62], [4.29, 4.29, 31.58], [2.86, 2.86, 31.61], [2.86, 0.0, 29.44], [4.28, 4.28, 29.48], [2.86, 2.86, 29.48], [4.28, 1.43, 29.48], [4.3, 4.3, 27.26], [2.85, 2.86, 27.15], [4.3, 1.41, 27.26], [2.86, 0.0, 27.44], [1.43, 4.3, 44.36], [0.0, 2.87, 44.37], [1.43, 1.44, 44.36], [0.0, 0.01, 44.37], [0.0, 2.87, 42.22], [1.43, 1.44, 42.2], [0.0, 0.01, 42.22], [1.43, 4.3, 42.2], [1.43, 1.44, 40.09], [0.0, 0.01, 40.07], [1.43, 4.3, 40.09], [0.0, 2.87, 40.07], [0.0, 0.01, 37.95], [1.43, 4.3, 37.95], [0.0, 2.87, 37.95], [1.43, 1.44, 37.95], [1.43, 4.29, 35.84], [0.0, 2.86, 35.84], [1.43, 1.44, 35.84], [0.0, 0.01, 35.84], [0.0, 2.86, 33.73], [1.43, 1.43, 33.73], [0.0, 0.0, 33.73], [1.43, 4.29, 33.73], [1.43, 1.43, 31.58], [0.0, 0.0, 31.61], [1.43, 4.29, 31.58], [0.0, 2.86, 31.62], [0.0, 0.0, 29.44], [1.43, 4.28, 29.48], [0.0, 2.86, 29.44], [1.43, 1.43, 29.48], [1.41, 4.3, 27.26], [5.71, 2.86, 27.44], [1.41, 1.41, 27.26], [0.0, 0.0, 27.21]], "relaxed_positions_A": [[5.7, 5.71, 6.83], [0.0, 2.85, 7.02], [2.87, 0.0, 7.02], [2.86, 2.85, 7.05], [5.71, 0.0, 8.88], [2.86, 2.86, 8.98], [4.21, 1.49, 8.97], [1.5, 4.21, 8.97], [4.22, 4.21, 8.97], [1.5, 1.49, 8.97], [2.86, 2.86, 10.91], [2.86, 0.0, 11.0], [0.0, 2.86, 11.01], [0.0, 5.71, 11.1], [2.86, 2.86, 13.02], [0.0, 0.0, 13.02], [1.36, 4.35, 13.02], [4.35, 1.36, 13.02], [1.36, 1.36, 13.02], [4.35, 4.35, 13.02], [0.0, 0.0, 14.95], [0.0, 2.86, 15.04], [2.86, 0.0, 15.04], [2.86, 2.86, 15.13], [0.0, 0.0, 17.06], [2.86, 2.86, 17.06], [4.22, 1.49, 17.06], [1.49, 4.22, 17.06], [4.22, 4.22, 17.06], [1.49, 1.49, 17.06], [2.86, 2.86, 18.99], [2.86, 0.0, 19.08], [0.0, 2.86, 19.08], [0.0, 0.0, 19.16], [2.85, 2.86, 21.08], [5.71, 0.0, 21.11], [1.36, 4.35, 21.11], [4.35, 1.36, 21.11], [1.36, 1.36, 21.11], [4.35, 4.35, 21.11], [5.71, 0.0, 23.04], [5.71, 2.86, 23.18], [2.85, -0.0, 23.18], [2.85, 2.85, 23.21], [5.71, -0.0, 25.14], [2.85, 2.85, 25.08], [4.21, 1.5, 25.14], [1.5, 4.21, 25.14], [4.21, 4.21, 25.14], [1.5, 1.5, 25.14], [4.28, 4.31, 44.26], [2.85, 2.88, 44.27], [4.28, 1.46, 44.26], [2.85, 0.03, 44.27], [2.85, 2.88, 42.13], [4.28, 1.46, 42.11], [2.85, 0.03, 42.13], [4.28, 4.31, 42.11], [4.28, 1.46, 39.99], [2.85, 0.03, 39.97], [4.28, 4.31, 39.99], [2.85, 2.88, 39.97], [2.86, 0.03, 37.85], [4.28, 4.31, 37.85], [2.86, 2.88, 37.85], [4.28, 1.46, 37.85], [4.28, 4.31, 35.74], [2.86, 2.88, 35.74], [4.28, 1.45, 35.74], [2.86, 0.02, 35.74], [2.86, 2.87, 33.63], [4.28, 1.45, 33.63], [2.86, 0.02, 33.63], [4.28, 4.3, 33.63], [4.28, 1.44, 31.52], [2.85, 0.01, 31.54], [4.28, 4.29, 31.52], [2.85, 2.87, 31.52], [2.85, -0.0, 29.41], [4.28, 4.28, 29.4], [2.85, 2.85, 29.44], [4.28, 1.43, 29.4], [4.29, 4.29, 27.27], [2.85, 2.85, 27.16], [4.29, 1.41, 27.27], [2.85, -0.0, 27.4], [1.42, 4.31, 44.26], [-0.0, 2.88, 44.27], [1.43, 1.46, 44.26], [-0.0, 0.03, 44.27], [-0.0, 2.88, 42.13], [1.42, 1.46, 42.11], [-0.0, 0.03, 42.13], [1.43, 4.31, 42.11], [1.43, 1.46, 39.99], [-0.0, 0.03, 39.97], [1.43, 4.31, 39.99], [-0.0, 2.88, 39.97], [-0.0, 0.03, 37.85], [1.43, 4.31, 37.85], [-0.0, 2.88, 37.85], [1.43, 1.46, 37.85], [1.43, 4.31, 35.74], [-0.0, 2.88, 35.74], [1.43, 1.45, 35.74], [-0.0, 0.02, 35.74], [-0.0, 2.87, 33.63], [1.43, 1.45, 33.63], [-0.0, 0.02, 33.63], [1.43, 4.3, 33.63], [1.43, 1.44, 31.52], [-0.0, 0.01, 31.51], [1.43, 4.29, 31.52], [-0.0, 2.86, 31.54], [-0.0, 0.0, 29.4], [1.43, 4.28, 29.4], [-0.0, 2.86, 29.41], [1.43, 1.43, 29.4], [1.42, 4.29, 27.27], [5.71, 2.85, 27.4], [1.41, 1.41, 27.27], [-0.0, -0.0, 27.23]], "largest_force_eV_per_A": 0.048}, "run_times": ["structure search with the learned potential PET-MAD and D3 (122 atoms): 257 s on 16 vCPUs (AMD EPYC).", "r²SCAN+rVV10 potentials and edges of a bulk crystal in our DFT code, 2 runs (4 to 10 atoms): 7 to 14 s each on 16 vCPUs (AMD EPYC).", "HSE06 band edges of a bulk crystal in our DFT code, 2 runs (4 to 10 atoms): 9 to 14 s each on 16 vCPUs (AMD EPYC).", "r²SCAN+rVV10 relaxation of a slab in our DFT code, 5 runs (50 to 122 atoms): 50 to 3,041 s each on 16 vCPUs (AMD EPYC, Intel Xeon).", "r²SCAN+rVV10 single point of a slab in our DFT code, 5 runs (50 to 122 atoms): 28 to 472 s each on 16 vCPUs (Intel Xeon)."]}